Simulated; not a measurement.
{"series": "A free film of a compound in the phase wurtzite (P6₃mc) with (0001) faces, 6 layers of cations thick, in a 2×2 cell, at its crystal's own lattice, with 1 × (F⁻ added on the polarisation's positive face and H⁺ added on its negative one) in the cell", "what_changes": "the compound", "about": "These values are gathered from the members' own records, and the series may have further members that aren't given here. A pair of members is compared in the methods that have both. The methods disagree on it if two put it in opposite orders, each by more than any stated margin, and it's otherwise too close to tell if one is within that margin. Signs are counted likewise. A percentage is null where the mean size is within the margin. Agreement between methods doesn't show that they're right.", "quantities": [{"quantity": "the film's energy over the compound's usual crystal, against free HF at 0 K, in meV per cation", "methods_and_checks": ["Single points, in VASP unless another code is named, on r²SCAN+rVV10 structures that the learned potential PET-MAD searched, at 0 K with static nuclei. One-shot HSE06 is HSE06's energy and levels on r²SCAN+rVV10's orbitals, without self-consistency. It hasn't been checked against measurements. A search with twice the effort, from another seed, found a lower form, by over 0.02 J/m², in 3 of 34 films with an ending or moved ions that keep their phase. The largest gain was 0.09 J/m², or 8% of their mean surface energy. The records give the forms so found, but a film with no such start may have missed as much."], "members": [{"member": "AlN", "note": "It has left its phase, as it was cut. The bare film that its change counts from is only metastable, 0.69 J/m² over one that has left the phase, in r²SCAN+rVV10.", "r²SCAN+rVV10": 304.1, "r²SCAN": 268.9, "PBEsol": 275.5, "LDA": 284.6, "one-shot HSE06": 261.5, "HSE06": 260.8}, {"member": "GaN", "note": "A film that we count as having left this phase is 0.36 J/m² lower in r²SCAN+rVV10. Its faces have over 11 μC/cm² of uncancelled charge. The relaxation of the film didn't fully settle, and a force of 0.02 eV/Å is left. The gap of the film is closed in r²SCAN+rVV10, so electrons may have moved between its faces or into empty states. Its k-mesh is then too coarse, so its energies and the vacuum's step are unsure, and no band edge is given. A triplet of the film lies 0.47 eV lower in r²SCAN+rVV10. The values are those without spin. Any faces with which it leaves its phase are passed over, so its faces needn't be those that it has at other thicknesses.", "r²SCAN+rVV10": 412.3, "r²SCAN": 375.7, "PBEsol": 355.1, "LDA": 371.0}, {"member": "ZnO", "note": "Its faces have over 11 μC/cm² of uncancelled charge. The gap of the film is closed in r²SCAN+rVV10, so electrons may have moved between its faces or into empty states. Its k-mesh is then too coarse, so its energies and the vacuum's step are unsure, and no band edge is given. The bare film that its change counts from is only metastable, 0.14 J/m² over one that has left the phase, in r²SCAN+rVV10.", "r²SCAN+rVV10": 206.6, "r²SCAN": 180.2, "PBEsol": 162.9, "LDA": 165.9}], "agreement": {"margin": 3.0, "all methods": {"on_each_member's_sign": {"agree": 3, "disagree": 0}, "on_each_pair's_order": {"agree": 3, "disagree": 0}}, "r²SCAN against r²SCAN+rVV10": {"on_each_member's_sign": {"agree": 3, "disagree": 0}, "on_each_pair's_order": {"agree": 3, "disagree": 0}, "mean_difference": -32.7, "mean_absolute_difference_as_percent_of_the_mean_size": 10.6, "mean_absolute_difference_in_changes_between_members_as_percent_of_their_mean_size": 5.0}, "PBEsol against r²SCAN+rVV10": {"on_each_member's_sign": {"agree": 3, "disagree": 0}, "on_each_pair's_order": {"agree": 3, "disagree": 0}, "mean_difference": -43.2, "mean_absolute_difference_as_percent_of_the_mean_size": 14.0, "mean_absolute_difference_in_changes_between_members_as_percent_of_their_mean_size": 13.9}, "LDA against r²SCAN+rVV10": {"on_each_member's_sign": {"agree": 3, "disagree": 0}, "on_each_pair's_order": {"agree": 3, "disagree": 0}, "mean_difference": -33.8, "mean_absolute_difference_as_percent_of_the_mean_size": 11.0, "mean_absolute_difference_in_changes_between_members_as_percent_of_their_mean_size": 10.6}}}, {"quantity": "the energy of the change from the bare film, against free HF at 0 K, in eV for each pair of charges", "methods_and_checks": ["Single points, in VASP unless another code is named, on r²SCAN+rVV10 structures that the learned potential PET-MAD searched, at 0 K with static nuclei. One-shot HSE06 is HSE06's energy and levels on r²SCAN+rVV10's orbitals, without self-consistency. It hasn't been checked against measurements. A search with twice the effort, from another seed, found a lower form, by over 0.02 J/m², in 3 of 34 films with an ending or moved ions that keep their phase. The largest gain was 0.09 J/m², or 8% of their mean surface energy. The records give the forms so found, but a film with no such start may have missed as much."], "members": [{"member": "AlN", "note": "It has left its phase, as it was cut. The bare film that its change counts from is only metastable, 0.69 J/m² over one that has left the phase, in r²SCAN+rVV10.", "r²SCAN+rVV10": -9.352, "r²SCAN": -9.484, "PBEsol": -8.413, "LDA": -8.607}, {"member": "GaN", "note": "A film that we count as having left this phase is 0.36 J/m² lower in r²SCAN+rVV10. Its faces have over 11 μC/cm² of uncancelled charge. The relaxation of the film didn't fully settle, and a force of 0.02 eV/Å is left. The gap of the film is closed in r²SCAN+rVV10, so electrons may have moved between its faces or into empty states. Its k-mesh is then too coarse, so its energies and the vacuum's step are unsure, and no band edge is given. A triplet of the film lies 0.47 eV lower in r²SCAN+rVV10. The values are those without spin. Any faces with which it leaves its phase are passed over, so its faces needn't be those that it has at other thicknesses.", "r²SCAN+rVV10": -5.482, "r²SCAN": -5.44, "PBEsol": -5.004, "LDA": -5.229}, {"member": "ZnO", "note": "Its faces have over 11 μC/cm² of uncancelled charge. The gap of the film is closed in r²SCAN+rVV10, so electrons may have moved between its faces or into empty states. Its k-mesh is then too coarse, so its energies and the vacuum's step are unsure, and no band edge is given. The bare film that its change counts from is only metastable, 0.14 J/m² over one that has left the phase, in r²SCAN+rVV10.", "r²SCAN+rVV10": -4.03, "r²SCAN": -4.03, "PBEsol": -3.565, "LDA": -3.522}], "agreement": {"margin": 0.03, "all methods": {"on_each_member's_sign": {"agree": 3, "disagree": 0}, "on_each_pair's_order": {"agree": 3, "disagree": 0}}, "r²SCAN against r²SCAN+rVV10": {"on_each_member's_sign": {"agree": 3, "disagree": 0}, "on_each_pair's_order": {"agree": 3, "disagree": 0}, "mean_difference": -0.03, "mean_absolute_difference_as_percent_of_the_mean_size": 0.9, "mean_absolute_difference_in_changes_between_members_as_percent_of_their_mean_size": 3.3}, "PBEsol against r²SCAN+rVV10": {"on_each_member's_sign": {"agree": 3, "disagree": 0}, "on_each_pair's_order": {"agree": 3, "disagree": 0}, "mean_difference": 0.627, "mean_absolute_difference_as_percent_of_the_mean_size": 10.0, "mean_absolute_difference_in_changes_between_members_as_percent_of_their_mean_size": 8.9}, "LDA against r²SCAN+rVV10": {"on_each_member's_sign": {"agree": 3, "disagree": 0}, "on_each_pair's_order": {"agree": 3, "disagree": 0}, "mean_difference": 0.502, "mean_absolute_difference_as_percent_of_the_mean_size": 8.0, "mean_absolute_difference_in_changes_between_members_as_percent_of_their_mean_size": 9.2}}}, {"quantity": "the vacuum's level beside the polarisation's negative face, over that beside its positive one, in eV", "methods_and_checks": ["Single points, in VASP unless another code is named, on r²SCAN+rVV10 structures that the learned potential PET-MAD searched, at 0 K with static nuclei. One-shot HSE06 is HSE06's energy and levels on r²SCAN+rVV10's orbitals, without self-consistency. It hasn't been checked against measurements. A search with twice the effort, from another seed, found a lower form, by over 0.02 J/m², in 3 of 34 films with an ending or moved ions that keep their phase. The largest gain was 0.09 J/m², or 8% of their mean surface energy. The records give the forms so found, but a film with no such start may have missed as much. With hydrogen on the faces, the levels depend on which of several nearly tied arrangements is lowest. In 33 of our first 94 watered films with several forms, those within 0.1 eV of each other differed by over 0.5 eV in the vacuum's step, and by up to 1.9 eV, or 30% of an ionisation energy."], "members": [{"member": "AlN", "note": "It has left its phase, as it was cut. The bare film that its change counts from is only metastable, 0.69 J/m² over one that has left the phase, in r²SCAN+rVV10.", "r²SCAN+rVV10": 0.15, "r²SCAN": 0.16, "PBEsol": -0.04, "LDA": -0.01}, {"member": "GaN", "note": "A film that we count as having left this phase is 0.36 J/m² lower in r²SCAN+rVV10. Its faces have over 11 μC/cm² of uncancelled charge. The relaxation of the film didn't fully settle, and a force of 0.02 eV/Å is left. The gap of the film is closed in r²SCAN+rVV10, so electrons may have moved between its faces or into empty states. Its k-mesh is then too coarse, so its energies and the vacuum's step are unsure, and no band edge is given. A triplet of the film lies 0.47 eV lower in r²SCAN+rVV10. The values are those without spin. Any faces with which it leaves its phase are passed over, so its faces needn't be those that it has at other thicknesses.", "r²SCAN+rVV10": 0.58, "r²SCAN": 0.42, "PBEsol": 0.49, "LDA": 0.52}, {"member": "ZnO", "note": "Its faces have over 11 μC/cm² of uncancelled charge. The gap of the film is closed in r²SCAN+rVV10, so electrons may have moved between its faces or into empty states. Its k-mesh is then too coarse, so its energies and the vacuum's step are unsure, and no band edge is given. The bare film that its change counts from is only metastable, 0.14 J/m² over one that has left the phase, in r²SCAN+rVV10.", "r²SCAN+rVV10": 2.43, "r²SCAN": 2.48, "PBEsol": 2.05, "LDA": 2.05}], "agreement": {"margin": 0.05, "all methods": {"on_each_member's_sign": {"agree": 2, "disagree": 0, "too_close_to_tell": 1}, "on_each_pair's_order": {"agree": 3, "disagree": 0}}, "r²SCAN against r²SCAN+rVV10": {"on_each_member's_sign": {"agree": 3, "disagree": 0}, "on_each_pair's_order": {"agree": 3, "disagree": 0}, "mean_difference": -0.0333, "mean_absolute_difference_as_percent_of_the_mean_size": 7.0, "mean_absolute_difference_in_changes_between_members_as_percent_of_their_mean_size": 9.2}, "PBEsol against r²SCAN+rVV10": {"on_each_member's_sign": {"agree": 2, "disagree": 0, "too_close_to_tell": 1}, "on_each_pair's_order": {"agree": 3, "disagree": 0}, "mean_difference": -0.22, "mean_absolute_difference_as_percent_of_the_mean_size": 20.9, "mean_absolute_difference_in_changes_between_members_as_percent_of_their_mean_size": 12.7}, "LDA against r²SCAN+rVV10": {"on_each_member's_sign": {"agree": 2, "disagree": 0, "too_close_to_tell": 1}, "on_each_pair's_order": {"agree": 3, "disagree": 0}, "mean_difference": -0.2, "mean_absolute_difference_as_percent_of_the_mean_size": 19.0, "mean_absolute_difference_in_changes_between_members_as_percent_of_their_mean_size": 14.0}}}, {"quantity": "the polar shift in the film's middle, as a percentage of the crystal's", "methods_and_checks": ["Single points, in VASP unless another code is named, on r²SCAN+rVV10 structures that the learned potential PET-MAD searched, at 0 K with static nuclei. One-shot HSE06 is HSE06's energy and levels on r²SCAN+rVV10's orbitals, without self-consistency. It hasn't been checked against measurements. A search with twice the effort, from another seed, found a lower form, by over 0.02 J/m², in 3 of 34 films with an ending or moved ions that keep their phase. The largest gain was 0.09 J/m², or 8% of their mean surface energy. The records give the forms so found, but a film with no such start may have missed as much. With hydrogen on the faces, the levels depend on which of several nearly tied arrangements is lowest. In 33 of our first 94 watered films with several forms, those within 0.1 eV of each other differed by over 0.5 eV in the vacuum's step, and by up to 1.9 eV, or 30% of an ionisation energy."], "members": [{"member": "AlN", "note": "It has left its phase, as it was cut. The bare film that its change counts from is only metastable, 0.69 J/m² over one that has left the phase, in r²SCAN+rVV10."}, {"member": "GaN", "note": "A film that we count as having left this phase is 0.36 J/m² lower in r²SCAN+rVV10. Its faces have over 11 μC/cm² of uncancelled charge. The relaxation of the film didn't fully settle, and a force of 0.02 eV/Å is left. The gap of the film is closed in r²SCAN+rVV10, so electrons may have moved between its faces or into empty states. Its k-mesh is then too coarse, so its energies and the vacuum's step are unsure, and no band edge is given. A triplet of the film lies 0.47 eV lower in r²SCAN+rVV10. The values are those without spin. Any faces with which it leaves its phase are passed over, so its faces needn't be those that it has at other thicknesses.", "r²SCAN+rVV10": 89.0}, {"member": "ZnO", "note": "Its faces have over 11 μC/cm² of uncancelled charge. The gap of the film is closed in r²SCAN+rVV10, so electrons may have moved between its faces or into empty states. Its k-mesh is then too coarse, so its energies and the vacuum's step are unsure, and no band edge is given. The bare film that its change counts from is only metastable, 0.14 J/m² over one that has left the phase, in r²SCAN+rVV10.", "r²SCAN+rVV10": 74.0}]}]}